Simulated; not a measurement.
{"formula": "Fr4KP4", "space_group": "Cm", "property": "magnetic ground state among collinear orders", "method": {"name": "r²SCAN+rVV10", "program": "dft", "known_error": "On insulators without a U in our tests, it told rightly whether a magnet has a net moment or is an antiferromagnet in 124 of 135, missed measured ordered moments by 0.4 μB on average, and gave an order to 9 of 22 that really have none."}, "notes": ["The moments are spins alone, and a site's is that within a sphere whose radius is about 0.4 of its atom's shortest bond.", "A label such as P1 counts that element's sites, in the structure's order.", "The values leave out spin–orbit coupling.", "Nearly all the compounds of Fr from which the hull is built are copies of like elements' compounds, so a missing competing phase is likelier than usual."], "caution": "Some of these results are doubtful; see the notes after them.", "values": {"magnetic_order": "antiferromagnetic", "kind_of_order_is_decided_in_this_method": true, "net_moment_μB_per_formula_unit": 0.0, "site_moments_μB": {"P1": [0.09, -0.09], "P2": [0.03, -0.03], "P3": [0.04, -0.04], "P4": [0.08, -0.08]}, "list_of_orders": [{"order": "the ground state's order", "energy_meV_per_magnetic_atom": -17.6}, {"order": "parallel spins", "energy_meV_per_magnetic_atom": -3.8}, {"order": "no moments", "energy_meV_per_magnetic_atom": 0}]}, "structure": {"cell": {"a": 12.551, "b": 5.427, "c": 10.658, "beta": 114.59}, "sites": [["Fr", "2a", 0, 0, 0], ["Fr", "2a", 0.1048, 0, 0.4119], ["Fr", "2a", 0.2445, 0, 0.833], ["Fr", "2a", 0.486, 0, 0.654], ["K", "2a", 0.3368, 0, 0.2429], ["P", "2a", 0.6605, 0, 0.2266], ["P", "2a", 0.7178, 0, 0.0588], ["P", "2a", 0.7814, 0, 0.6119], ["P", "2a", 0.8176, 0, 0.4284]], "relaxed_in": "r²SCAN+rVV10", "starting_structure": "a guess, made by putting other elements into another crystal's structure, with its cell estimated from like compounds, by learned potentials and a fit to DFT's volumes"}, "ground_state": {"method": "r²SCAN+rVV10", "program": "dft", "energy_above_hull_meV_per_atom": 14}, "notes_on_the_results": {"notes": ["By their coarse meshes of k-points, the list's energies can be several meV off.", "Spins are parallel out to 2.23 Å, and opposed in all of the P1–P1 pairs at 5.43 Å and in all of the P4–P4 pairs at 5.43 Å. The spins form alternating (1 1 −1) layers, 4.7 Å apart.", "This is the lowest state found from seven collinear starts. The list's distances and energies, per magnetic atom, are from rougher runs with fewer k-points, on the structure relaxed from parallel spins. With the two compared states relaxed and with the full k-points, this state lies 17.7 meV per magnetic atom below the state without moments. The atoms that count as magnetic here are half of the P.", "In r²SCAN+rVV10, a gap as narrow as this crystal's is often half the real one, or less."]}}